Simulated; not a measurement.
{"formula": "HfMnSb", "space_group": "Pnma", "property": "magnetic ground state among collinear orders", "method": {"name": "r²SCAN", "program": "dft", "known_error": "On metals of V to Ni other than oxides and halides in our tests, it told rightly whether a magnet has a net moment or is an antiferromagnet in 82 of 96, made strong magnets' net moments 14% too large on average, and gave moments to 13 of 22 that have no magnetic order. Its competing phases and elements may have used any of our builds. Put on one zero, their energies agreed within 0.13 meV per atom in nine of ten, but about one magnetic run in fifty ended in another state."}, "notes": ["The moments are spins alone, and a site's is that within a sphere whose radius is about 0.4 of its atom's shortest bond.", "The values with spin–orbit coupling rest on a further run, with no atom moved and the spins started along c. All the others leave it out.", "Plain r²SCAN's moments in the antiferromagnetic metals that we tested were about right where the measured ones are large, but 1 to 2 μB too high where those are about 2 μB or less. Plain r²SCAN also gives moments, small or large, to many metals that have no magnetic order.", "r²SCAN's large moments on Mn made several metals' volumes over 5% too large in our tests."], "caution": "Some of these results are doubtful; see the notes after them.", "values": {"magnetic_order": "antiferromagnetic", "kind_of_order_is_decided_in_this_method": true, "net_moment_μB_per_formula_unit": 0.0, "site_moments_μB": {"Hf": [0.03, -0.03], "Mn": [3.37, -3.37]}, "with_spin_orbit": {"sizes_of_spin_moments_μB": {"Mn": 3.37}}, "without_it_on_the_same_k_points": {"sizes_of_spin_moments_μB": {"Mn": 3.37}}, "list_of_orders": [{"order": "the ground state's order (spins opposed in none of the Mn–Mn pairs at 2.96 Å and all at 4.67 Å)", "energy_meV_per_magnetic_atom": -76}, {"order": "spins opposed in none of the Mn–Mn pairs at 2.96 Å and half at 4.67 Å", "energy_meV_per_magnetic_atom": -44}, {"order": "parallel spins", "energy_meV_per_magnetic_atom": 0}, {"order": "spins opposed in all of the Mn–Mn pairs at 2.96 Å and all at 4.67 Å", "energy_meV_per_magnetic_atom": 11.0}]}, "structure": {"cell": {"a": 6.929, "b": 4.008, "c": 8.245}, "sites": [["Hf", "4c", 0.038, 0.25, 0.1674], ["Mn", "4c", 0.1396, 0.25, 0.5601], ["Sb", "4c", 0.262, 0.25, 0.8659]], "relaxed_in": "r²SCAN", "starting_structure": "a guess, made by putting other elements into another crystal's structure, and relaxing or resizing it with learned potentials"}, "ground_state": {"method": "r²SCAN", "program": "dft", "energy_above_hull_meV_per_atom": 44}, "notes_on_the_results": {"notes": ["By their coarse meshes of k-points, the list's energies can be several meV off.", "Spins are parallel out to 4.01 Å, and opposed in all of the Mn–Mn pairs at 4.67 Å and in all at 4.83 Å. The spins form (100) layers 1.5 to 1.9 Å apart, two up and two down.", "This is the lowest state found from 19 collinear starts. The list's distances and energies, per Mn, are from rougher runs with fewer k-points, on one structure close to the final one. With the two compared states relaxed and with the full k-points, this state lies 45 meV per Mn below parallel spins. The list leaves out further states, from +16.6 up."]}}